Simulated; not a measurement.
{"reaction": "SiCl3F + HCl → SiCl4 + HF", "what": "Protolysis in the gas: the Cl of HCl takes the place of F on Si, and that leaves with its H.", "about": "One reaction of two uncharged molecules in the gas. The first is a precursor for atomic layer or chemical vapour deposition, a fragment of one or the product of its earlier exchanges, and the other a co-reactant, etchant, by-product or radical that it may meet. Such reactions run where doses overlap, and are only analogues of those on a surface. The reaction was listed by rule, so the same pair may react faster in another way, and its molecules may never have been made. Each is taken as a monomer, though some, such as BH3 and many of Al's, dimerise. Formulas show which atoms are joined, and no multiple bonds.", "method": {"program": "PySCF 2.15.1, in Gaussian basis sets with density fitting. Elements beyond Kr have scalar-relativistic core potentials, and lighter ones no relativity.", "search": "The learned potential OrbMol-v2 searched each molecule's shapes, conformers and spins. It sought the path from random guesses with the bonds half made, and by drawing the free molecules together, and followed each saddle down on both sides. Isomers of one complex are taken to interconvert freely.", "structures": "The lowest few forms of each molecule and the lowest path's saddles were relaxed in ωB97X-D3(BJ), in def2-TZVP with def2-SVP on C and H. So were that path's intermediates, and the reactants' complex and the deepest one where the potential binds them by over 34 kJ/mol, in one whole spin. That functional also gave the harmonic vibrations (by finite differences), the dipoles, the Mayer bond orders and the Hirshfeld charges, whose free atoms are spherical, spin-restricted Hartree–Fock ones.", "energies": "Single points on those structures in def2-TZVPD, with no counterpoise correction. ωB97M-V is the main method, and each molecule has the spin that is lowest in it. Open shells are unrestricted, and so is a singlet saddle, pair's complex or molecule with a partly filled d shell, where ωB97X-D3(BJ) finds that lower. Those states were tested for stability only in that functional, from which the others start. The d⁰ molecules of Cr, Ru and Os were tested too, unless a doubt says otherwise, but are taken as open shells only where all four functionals prefer that by 8 kJ/mol or more, since exact exchange favours it. Other singlet molecules are restricted and untested. r²SCAN has no exact exchange, and usually puts barriers too low. Spin–orbit coupling is left out, but for the levels of free O, OH and halogen atoms, which are from separate first-order PBE0 runs in our DFT code.", "CCSD(T)": "On restricted Hartree–Fock orbitals with a frozen core, in def2-TZVPP, plus MP2's change on going to def2-QZVPP. It isn't extrapolated to a complete basis. Transition metals' outer s and p shells, and the d shells of Ga to Br and In to I, are correlated in these valence bases with no counterpoise correction, which overbinds their saddles and complexes (by up to 26 kJ/mol, or 39%, in a few tests in MP2).", "thermal_terms": "Ideal gases at 1 bar, of rigid rotors with unscaled harmonic vibrations, each in one conformer. The entropy of modes under about 100 cm⁻¹ is damped by Grimme's formula. All the methods share these terms.", "rates": "Transition-state theory from the free reactants over each saddle, with Eckart's tunnelling. That is in series with their meeting, as hard spheres 5 Å across, and with the products' parting, by detailed balance with such a meeting (or for a single product, with its falling apart at kT/h). They're forward rates, in the limit of high pressure, with any complex in a steady state. An error of 10 kJ/mol changes one eightfold at 300 °C. The shared entropies' error can be tenfold too, and isn't in the spread."}, "known_errors": ["Against measurements on small molecules, ωB97M-V missed three of our five marks. Its reaction enthalpies are off by 7 kJ/mol on average (8%) in 27 cases with no transition metal, which passed, and by 20 (24%) in 14 with one, which missed. Its 16 rates of abstraction are off threefold on average, which passed. Its 12 other rates are off twentyfold, and their changes between like cases by 106%, which missed. The worst are its only two of transition metals: Ti(NMe2)4 with NH3 is ten million times too slow, for no known reason, and Fe(CO)4 with H2, which changes spin, 20,000 times too fast. Its 20 activation energies are off by 7 kJ/mol (42%), which missed. In that order CCSD(T), which lacks that Ti case, is off by 6%, 16%, elevenfold, eightfold and 21%. Four more cases have no calculated rate. Nearly all the rates are of silanes and germanes, and none is of Mo, W, Ru, Rh or Ir, nor of an exchange between centres, a silylation, an addition to an oxo or a transfer of O.", "In 47 random cases with a rate, most of them small, a separate search from other random starts gave one over ten times higher in 1 (2%), by 300,000 times, and over ten times lower in 2.", "DFT refines only the potential's lowest saddle for a stage, unless that fails. "], "molecules": {"SiCl3F": {"spin": "singlet", "reacting_bonds": ["Si–F 1.58 Å, order 1.18"], "charges_e": ["Si +0.42"], "dipole_D": 0.54, "symmetry_number": 3}, "HCl": {"spin": "singlet", "reacting_bonds": ["H–Cl 1.28 Å, order 0.99"], "dipole_D": 1.26, "symmetry_number": 1}, "SiCl4": {"spin": "singlet", "reacting_bonds": ["Si–Cl 2.02 Å, order 1.25"], "charges_e": ["Si +0.34"], "dipole_D": 0.01, "symmetry_number": 12}, "HF": {"spin": "singlet", "reacting_bonds": ["H–F 0.93 Å, order 0.97"], "dipole_D": 1.9, "symmetry_number": 1}}, "reaction_enthalpy_at_298_K_kJ_mol": {"ωB97M-V": 53.4, "PW6B95-D3(BJ)": 51.3, "PBE0-D3(BJ)": 45.2, "r²SCAN-D4": 56.1, "CCSD(T)": 55.2, "range": "10.9 kJ/mol, 21% of their mean size", "signs": "agree"}, "of_which_zero_point_kJ_mol": 3.3, "reaction_entropy_at_298_K_J_mol_K": -13.3, "ωB97M-V_reaction_free_energy_at_1_bar_kJ_mol": {"100 °C": 58.4, "200 °C": 59.7, "300 °C": 61.0, "400 °C": 62.2}, "paths": [{"whole_spin": "singlet", "tries": 192, "path": "The lowest found. A lower one may exist.", "stages": [{"saddle_between": "the reactants' complex and the products' complex, by descents in DFT", "imaginary_mode_cm-1": "745i", "enthalpy_over_the_free_reactants_at_298_K_kJ_mol": {"ωB97M-V": 171.5, "PW6B95-D3(BJ)": 169.3, "PBE0-D3(BJ)": 160.4, "r²SCAN-D4": 159.6, "CCSD(T)": 187.7, "range": "28.1 kJ/mol, 17% of their mean size", "signs": "agree"}, "of_which_zero_point_kJ_mol": -0.6, "entropy_at_298_K_J_mol_K": -139.1, "parting": ["Si–F 1.81 Å, order 0.73", "H–Cl 1.45 Å, order 0.61"], "forming": ["Si–Cl 2.36 Å, order 0.68", "H–F 1.25 Å, order 0.32"], "charge_on_the_first_reactants_atoms_e": -0.13, "structure_Å": "F 0.00 0.00 0.00; Si 1.73 0.09 -0.52; Cl 3.53 -0.46 -1.38; Cl 2.31 0.28 1.41; Cl 1.33 1.76 -1.60; Cl 0.84 -1.96 -1.27; H -0.09 -1.12 -0.54"}]}], "rates": {"°C": [100, 200, 300, 400], "log10_rate_constant_cm3_per_molecule_and_s": {"ωB97M-V": [-37.6, -32.4, -29.0, -26.6], "PW6B95-D3(BJ)": [-37.3, -32.2, -28.8, -26.4], "PBE0-D3(BJ)": [-36.0, -31.2, -28.0, -25.7], "r²SCAN-D4": [-35.9, -31.1, -27.9, -25.7], "CCSD(T)": [-39.8, -34.2, -30.5, -27.9], "range": [3.9, 3.1, 2.6, 2.2]}, "ωB97M-V_log10_chance_per_collision": [-28.2, -23.1, -19.7, -17.3], "ωB97M-V_limited_at_300_°C_by": "a saddle", "ωB97M-V_tunnelling_factor_at_the_highest_saddle": [1.5, 1.3, 1.2, 1.1]}, "run_times": ["search over shapes, conformers and spins, with the learned potential OrbMol-v2, 4 runs (2 to 5 atoms): 10 to 20 s each on 4 vCPUs (AMD EPYC, Intel Xeon).", "ωB97X-D3(BJ) relaxations and vibrations, and single points in four functionals, in PySCF, 2 runs (5 atoms): 98 to 105 s each on 8 vCPUs (AMD EPYC).", "ωB97X-D3(BJ) relaxations and vibrations, and single points in four functionals, in PySCF, 2 runs (2 atoms): 8 to 10 s each on 4 vCPUs (AMD EPYC).", "search for a reaction's path, with the learned potential OrbMol-v2, 2 runs (7 atoms): 119 to 221 s each on 16 vCPUs (AMD EPYC).", "ωB97X-D3(BJ) saddle search and vibrations, and single points in four functionals, in PySCF (7 atoms): 1,315 s on 8 vCPUs (AMD EPYC).", "CCSD(T) in a triple-zeta basis, and MP2 in that and a quadruple-zeta one, in PySCF, 3 runs (5 to 7 atoms): 164 to 437 s each on 8 vCPUs (AMD EPYC).", "CCSD(T) in a triple-zeta basis, and MP2 in that and a quadruple-zeta one, in PySCF, 2 runs (2 atoms): 4 s each on 4 vCPUs (AMD EPYC)."]}